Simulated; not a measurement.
{"series": "Bi clusters on monolayer 1T-PtSe₂", "what_changes": "the number of atoms", "about": "These values are gathered from the members' own records, and the series may have further members that aren't given here. A pair of members is compared in the methods that have both. The methods disagree on it if two put it in opposite orders, each by more than any stated margin, and it's otherwise too close to tell if one is within that margin. Signs are counted likewise. A percentage is null where the mean size is within the margin. Agreement between methods doesn't show that they're right.", "quantities": [{"quantity": "heaped less flat, for the whole cluster (positive if flat is lower), in eV", "methods_and_checks": ["Slab DFT in our DFT code, on the lowest flat and heaped clusters that a search with learned potentials and DFT found. Each semilocal method relaxed those, and any hybrid's or VASP's values are single points. A positive binding is a gain. One that breaks or much stretches a bond of the slab counts as reacted, and is used only where no other was found, or where most clusters react. A cluster is heaped if an atom sits on top of others, or stands over 1.2 Å above one and clearly further from the slab, so an upright one counts. Any other is called flat, and can be tilted, puckered or even three-dimensional. Either may be a saddle. This method missed our own marks against measurements. In r²SCAN+rVV10, dimers' binding on metals had a median error of 47% (0.09 eV; always guessing the measured median gives 34%), too strong in 6 of 14, with the right sign in 10 of 11 changes over 0.1 eV. Lone atoms' binding, nearly all on metals, had a median error of 26% (0.53 eV; always guessing the measured median gives 15%), too strong in 21 of 26, with the right sign in 48 of 62 changes over 0.1 eV. Whether the flat cluster of six is the lower gave the observed wetting in 50 of 59 pairs, and wrongly said 'wets' in 9 and 'does not wet' in 0, while guessing that metals alone are wetted gets 50. No nitride, silica or passivated face was among these. The search can miss a form's lowest cluster, and the slab, its mesh or a sheet's cell can be too small. A search of twice the effort from another seed, on 25 random pairs whose surface mostly stays intact, ended over 0.1 eV lower for 8 of 129 structures and as much higher for 1 (by at most 1.2 eV, or 11% of that one's binding against free atoms). It found 6 forms that the first hadn't, and missed 3. With a denser mesh (and a metal one layer thicker) or a wider sheet, the binding per atom of 12 clusters of four against free atoms moved by at most 0.09 eV (2%). Heaped less flat moved by at most 0.11 eV (10% of its mean size), but for one case whose new search missed the lowest heap, by 2.0 eV."], "members": [{"member": "2 atoms", "note": "Its own record lists doubts.", "r²SCAN+rVV10": 0.25, "PBEsol": 0.32, "rev-vdW-DF2": 0.27, "HSE06+D3(BJ)": 0.41}, {"member": "3 atoms", "note": "Its own record lists doubts.", "r²SCAN+rVV10": 0.86, "PBEsol": 0.81, "rev-vdW-DF2": 0.82}, {"member": "4 atoms", "note": "Its own record lists doubts.", "r²SCAN+rVV10": -1.36, "PBEsol": -1.22, "rev-vdW-DF2": -1.16, "HSE06+D3(BJ)": -1.22}, {"member": "5 atoms", "note": "Its own record lists doubts.", "r²SCAN+rVV10": -1.09, "PBEsol": -1.03, "rev-vdW-DF2": -0.9}, {"member": "6 atoms", "note": "Its own record lists doubts.", "r²SCAN+rVV10": -1.95, "PBEsol": -2.04, "rev-vdW-DF2": -1.68, "HSE06+D3(BJ)": -1.77}], "agreement": {"margin": 0.05, "all methods": {"on_each_member's_sign": {"agree": 5, "disagree": 0}, "on_each_pair's_order": {"agree": 10, "disagree": 0}}, "PBEsol against r²SCAN+rVV10": {"on_each_member's_sign": {"agree": 5, "disagree": 0}, "on_each_pair's_order": {"agree": 10, "disagree": 0}, "mean_difference": 0.026, "mean_absolute_difference_as_percent_of_the_mean_size": 7.4, "mean_absolute_difference_in_changes_between_members_as_percent_of_their_mean_size": 8.0}, "rev-vdW-DF2 against r²SCAN+rVV10": {"on_each_member's_sign": {"agree": 5, "disagree": 0}, "on_each_pair's_order": {"agree": 10, "disagree": 0}, "mean_difference": 0.128, "mean_absolute_difference_as_percent_of_the_mean_size": 13.1, "mean_absolute_difference_in_changes_between_members_as_percent_of_their_mean_size": 11.1}, "HSE06+D3(BJ) against r²SCAN+rVV10": {"on_each_member's_sign": {"agree": 3, "disagree": 0}, "on_each_pair's_order": {"agree": 3, "disagree": 0}, "mean_difference": 0.16, "mean_absolute_difference_as_percent_of_the_mean_size": 13.5, "mean_absolute_difference_in_changes_between_members_as_percent_of_their_mean_size": 1.8}}}, {"quantity": "binding of the last atom, against a lone adatom, in eV", "methods_and_checks": ["Slab DFT in our DFT code, on the lowest flat and heaped clusters that a search with learned potentials and DFT found. Each semilocal method relaxed those, and any hybrid's or VASP's values are single points. A positive binding is a gain. One that breaks or much stretches a bond of the slab counts as reacted, and is used only where no other was found, or where most clusters react. A cluster is heaped if an atom sits on top of others, or stands over 1.2 Å above one and clearly further from the slab, so an upright one counts. Any other is called flat, and can be tilted, puckered or even three-dimensional. Either may be a saddle. This method missed our own marks against measurements. In r²SCAN+rVV10, dimers' binding on metals had a median error of 47% (0.09 eV; always guessing the measured median gives 34%), too strong in 6 of 14, with the right sign in 10 of 11 changes over 0.1 eV. Lone atoms' binding, nearly all on metals, had a median error of 26% (0.53 eV; always guessing the measured median gives 15%), too strong in 21 of 26, with the right sign in 48 of 62 changes over 0.1 eV. Whether the flat cluster of six is the lower gave the observed wetting in 50 of 59 pairs, and wrongly said 'wets' in 9 and 'does not wet' in 0, while guessing that metals alone are wetted gets 50. No nitride, silica or passivated face was among these. The search can miss a form's lowest cluster, and the slab, its mesh or a sheet's cell can be too small. A search of twice the effort from another seed, on 25 random pairs whose surface mostly stays intact, ended over 0.1 eV lower for 8 of 129 structures and as much higher for 1 (by at most 1.2 eV, or 11% of that one's binding against free atoms). It found 6 forms that the first hadn't, and missed 3. With a denser mesh (and a metal one layer thicker) or a wider sheet, the binding per atom of 12 clusters of four against free atoms moved by at most 0.09 eV (2%). Heaped less flat moved by at most 0.11 eV (10% of its mean size), but for one case whose new search missed the lowest heap, by 2.0 eV."], "members": [{"member": "2 atoms", "note": "Its own record lists doubts.", "r²SCAN+rVV10": 1.65, "PBEsol": 1.98, "rev-vdW-DF2": 1.92, "HSE06+D3(BJ)": 1.77}, {"member": "3 atoms", "note": "Its own record lists doubts.", "r²SCAN+rVV10": 1.9, "PBEsol": 2.0, "rev-vdW-DF2": 1.93}, {"member": "4 atoms", "note": "Its own record lists doubts.", "r²SCAN+rVV10": 2.58, "PBEsol": 2.6, "rev-vdW-DF2": 2.45}, {"member": "5 atoms", "note": "Its own record lists doubts.", "r²SCAN+rVV10": 1.21, "PBEsol": 1.36, "rev-vdW-DF2": 1.28}, {"member": "6 atoms", "note": "Its own record lists doubts.", "r²SCAN+rVV10": 1.77, "PBEsol": 2.07, "rev-vdW-DF2": 1.81}], "agreement": {"margin": 0.05, "all methods": {"on_each_member's_sign": {"agree": 5, "disagree": 0}, "on_each_pair's_order": {"agree": 7, "disagree": 2, "too_close_to_tell": 1}}, "PBEsol against r²SCAN+rVV10": {"on_each_member's_sign": {"agree": 5, "disagree": 0}, "on_each_pair's_order": {"agree": 8, "disagree": 1, "too_close_to_tell": 1}, "mean_difference": 0.18, "mean_absolute_difference_as_percent_of_the_mean_size": 9.9, "mean_absolute_difference_in_changes_between_members_as_percent_of_their_mean_size": 27.4}, "rev-vdW-DF2 against r²SCAN+rVV10": {"on_each_member's_sign": {"agree": 5, "disagree": 0}, "on_each_pair's_order": {"agree": 8, "disagree": 1, "too_close_to_tell": 1}, "mean_difference": 0.056, "mean_absolute_difference_as_percent_of_the_mean_size": 5.9, "mean_absolute_difference_in_changes_between_members_as_percent_of_their_mean_size": 28.1}}}]}